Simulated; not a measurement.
{"series": "Pairs of a vacancy of Ga with a defect on a site of P in zinc-blende GaP, at the charge -2", "what_changes": "the partner", "about": "These values are gathered from the members' own records, and the series may have further members that aren't given here. A pair of members is compared in the methods that have both. The methods disagree on it if two put it in opposite orders, each by more than any stated margin, and it's otherwise too close to tell if one is within that margin. Signs are counted likewise. A percentage is null where the mean size is within the margin. Agreement between methods doesn't show that they're right.", "quantities": [{"quantity": "the relaxation volume with the Fermi level tied to the valence band's edge, in Å³", "methods_and_checks": ["Plane-wave PAW DFT, from supercells' stresses, with each method on its own lattice. Against measurements, and as a share of their mean size, HSE06 missed the volumes of 12 dopants in Si, Ge, GaAs and diamond by 20% on average, the pressure shifts of 16 levels in Si, Ge, GaAs and InP by 19%, and the traceless dipoles of 6 defects in Si and diamond by 26%, with every clear sign right. Most of those levels' shifts are largely the band's own. No other host was checked, and so no oxide or nitride."], "members": [{"member": "N on a site of P", "HSE06": -23.3, "DD-r²SCAN": -23.0, "r²SCAN": -24.2}, {"member": "O on a site of P", "HSE06": -24.5, "DD-r²SCAN": -24.0, "r²SCAN": -24.4}, {"member": "S on a site of P", "HSE06": -11.4, "DD-r²SCAN": -10.9, "r²SCAN": -11.4}, {"member": "Te on a site of P", "HSE06": -1.3, "DD-r²SCAN": -0.2, "r²SCAN": -0.6}, {"member": "a vacancy of P", "HSE06": -21.4, "DD-r²SCAN": -20.9, "r²SCAN": -21.7}], "agreement": {"margin": 0.7, "all methods": {"on_each_member's_sign": {"agree": 4, "disagree": 0, "too_close_to_tell": 1}, "on_each_pair's_order": {"agree": 9, "disagree": 0, "too_close_to_tell": 1}}, "DD-r²SCAN against HSE06": {"on_each_member's_sign": {"agree": 4, "disagree": 0, "too_close_to_tell": 1}, "on_each_pair's_order": {"agree": 10, "disagree": 0}, "mean_difference": 0.58, "mean_absolute_difference_as_percent_of_the_mean_size": 3.5, "mean_absolute_difference_in_changes_between_members_as_percent_of_their_mean_size": 2.7}, "r²SCAN against HSE06": {"on_each_member's_sign": {"agree": 4, "disagree": 0, "too_close_to_tell": 1}, "on_each_pair's_order": {"agree": 9, "disagree": 0, "too_close_to_tell": 1}, "mean_difference": -0.08, "mean_absolute_difference_as_percent_of_the_mean_size": 2.4, "mean_absolute_difference_in_changes_between_members_as_percent_of_their_mean_size": 6.2}}}]}